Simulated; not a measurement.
{"series": "A film of ZrO₂, 8 cation planes thick, at the polar bulk's lattice, between Si-ended CoSi₂(001) electrodes", "what_changes": "the film's phase, on a face of the fluorite's cube", "about": "These values are gathered from the members' own records, and the series may have further members that aren't given here. A pair of members is compared in the methods that have both. The methods disagree on it if two put it in opposite orders, each by more than any stated margin, and it's otherwise too close to tell if one is within that margin. Signs are counted likewise. A percentage is null where the mean size is within the margin. Agreement between methods doesn't show that they're right.", "quantities": [{"quantity": "the mean of the two faces' electron barriers, with HSE06's band edges, in eV", "methods_and_checks": ["Each is a shorted, periodic stack at 0 K, relaxed in r²SCAN+rVV10 in VASP from one domain, with interfaces that the learned potential PET-MAD proposed. The other methods are single points on that structure. The electrodes are strained onto the film, by amounts and in cells that can differ between members. An alloy is one ordered arrangement. A stack with an electrode of pure Fe, Co or Ni has collinear spin, and any other has no spin, even if it's magnetic. A barrier is the distance from the Fermi level to the film's band edge, extrapolated to its outermost cations along the straight line of the electrostatic potential at its middle's atoms, whose slope is the field. In a polar (001) fluorite that line is fitted with a tail from each face, which falls to 31% a plane, so its field is the one that the middle would have without the faces' distortions. The values with HSE06's edges are r²SCAN+rVV10's, moved by HSE06's shift of the edge in the film's bulk, so for one bulk their changes are r²SCAN+rVV10's own. These ideal interfaces miss our marks against measured ones, which are rough, oxidised and full of defects. Our 52 barriers with HSE06's edges are a mean of 0.6 eV (28%) off, counting three that we couldn't calculate as wholly wrong, and their changes between electrodes 0.47 eV (94%), with 71% of signs right. In GaN the Fermi level always came out too near the valence band, by up to 1.2 eV. In our own tests, HSE06 in the whole stack differed from its edges alone by a mean of 0.15 eV, and by up to 0.7 (25%). An electrode twice as thick moved two stacks' barriers by up to 0.07 eV (3%), and Quantum ESPRESSO matched VASP's PBEsol barriers to a mean of 0.01 eV (under 1%). Faces of nearly the same energy can have very different barriers, and the search can miss a lower one. Between HfO₂, Hf₀.₅Zr₀.₅O₂ and ZrO₂ on one electrode, beyond the usual shift between those films, 30% of the barriers differed by over 0.25 eV (14% of their mean), and the worst by 2.5 eV, which can reverse the change on switching. So such a difference may come from the face that was found, and not from the film or electrode."], "members": [{"member": "monoclinic (P2₁/c)", "note": "The film is reconstructed at a face, which can move a barrier by several tenths of an eV.", "HSE06's edges on r²SCAN+rVV10's line-up": 1.07}, {"member": "polar (Pca2₁)", "HSE06's edges on r²SCAN+rVV10's line-up": 1.8}]}, {"quantity": "the mean of the two faces' electron barriers, in eV", "methods_and_checks": ["Each is a shorted, periodic stack at 0 K, relaxed in r²SCAN+rVV10 in VASP from one domain, with interfaces that the learned potential PET-MAD proposed. The other methods are single points on that structure. The electrodes are strained onto the film, by amounts and in cells that can differ between members. An alloy is one ordered arrangement. A stack with an electrode of pure Fe, Co or Ni has collinear spin, and any other has no spin, even if it's magnetic. A barrier is the distance from the Fermi level to the film's band edge, extrapolated to its outermost cations along the straight line of the electrostatic potential at its middle's atoms, whose slope is the field. In a polar (001) fluorite that line is fitted with a tail from each face, which falls to 31% a plane, so its field is the one that the middle would have without the faces' distortions. These ideal interfaces miss our marks against measured ones, which are rough, oxidised and full of defects. Our 52 barriers with HSE06's edges are a mean of 0.6 eV (28%) off, counting three that we couldn't calculate as wholly wrong, and their changes between electrodes 0.47 eV (94%), with 71% of signs right. In GaN the Fermi level always came out too near the valence band, by up to 1.2 eV. In our own tests, HSE06 in the whole stack differed from its edges alone by a mean of 0.15 eV, and by up to 0.7 (25%). An electrode twice as thick moved two stacks' barriers by up to 0.07 eV (3%), and Quantum ESPRESSO matched VASP's PBEsol barriers to a mean of 0.01 eV (under 1%). Faces of nearly the same energy can have very different barriers, and the search can miss a lower one. Between HfO₂, Hf₀.₅Zr₀.₅O₂ and ZrO₂ on one electrode, beyond the usual shift between those films, 30% of the barriers differed by over 0.25 eV (14% of their mean), and the worst by 2.5 eV, which can reverse the change on switching. So such a difference may come from the face that was found, and not from the film or electrode."], "members": [{"member": "monoclinic (P2₁/c)", "note": "The film is reconstructed at a face, which can move a barrier by several tenths of an eV.", "r²SCAN+rVV10": 0.68, "PBEsol": 0.5, "LDA": 0.43, "RPBE": 0.59, "TASK": 1.04}, {"member": "polar (Pca2₁)", "r²SCAN+rVV10": 1.39, "PBEsol": 1.16, "LDA": 1.1, "RPBE": 1.22, "TASK": 1.71}], "agreement": {"margin": 0.05, "all methods": {"on_each_member's_sign": {"agree": 2, "disagree": 0}, "on_each_pair's_order": {"agree": 1, "disagree": 0}}, "PBEsol against r²SCAN+rVV10": {"on_each_member's_sign": {"agree": 2, "disagree": 0}, "on_each_pair's_order": {"agree": 1, "disagree": 0}, "mean_difference": -0.205, "mean_absolute_difference_as_percent_of_the_mean_size": 19.8, "mean_absolute_difference_in_changes_between_members_as_percent_of_their_mean_size": 7.0}, "LDA against r²SCAN+rVV10": {"on_each_member's_sign": {"agree": 2, "disagree": 0}, "on_each_pair's_order": {"agree": 1, "disagree": 0}, "mean_difference": -0.27, "mean_absolute_difference_as_percent_of_the_mean_size": 26.1, "mean_absolute_difference_in_changes_between_members_as_percent_of_their_mean_size": 5.6}, "RPBE against r²SCAN+rVV10": {"on_each_member's_sign": {"agree": 2, "disagree": 0}, "on_each_pair's_order": {"agree": 1, "disagree": 0}, "mean_difference": -0.13, "mean_absolute_difference_as_percent_of_the_mean_size": 12.6, "mean_absolute_difference_in_changes_between_members_as_percent_of_their_mean_size": 11.3}, "TASK against r²SCAN+rVV10": {"on_each_member's_sign": {"agree": 2, "disagree": 0}, "on_each_pair's_order": {"agree": 1, "disagree": 0}, "mean_difference": 0.34, "mean_absolute_difference_as_percent_of_the_mean_size": 32.9, "mean_absolute_difference_in_changes_between_members_as_percent_of_their_mean_size": 5.6}}}]}